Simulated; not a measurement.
{"material": "I-42d AgInTe₂(110) on F-43m ZnS(110)", "family": "junctions of semiconductors and insulators", "design": {"substrate": "ZnS", "film": "AgInTe2", "fit": 1}, "method": "One abrupt interface between two stoichiometric slabs in vacuum, at 0 K, with the film strained to the substrate. Indices are on the axes of each space group's standard setting. Each crystal was relaxed beforehand in r²SCAN+rVV10 in VASP. The learned potential PET-MAD ranked its faces and endings, and with D3 chose the arrangement, and but for magnetic metals and some other magnets set the film's thinning and inner displacements and each slab's far face, which DFT holds as they are. r²SCAN+rVV10 in our DFT code (PAW, 480 eV, dipole correction) relaxed up to 6 Å on each side of the interface, and the same atoms of each slab alone, for up to three pairs of endings. The values are those of the pair with the highest work of separation less the cost of its two cuts, which is the potential's less what the bare slabs gain in DFT. Band edges are those of the unstrained bulk crystals in HSE06, plus any spin–orbit shift from r²SCAN in VASP, lined up by the atoms' potentials in each slab's middle, and followed to the interface along any field there.", "check_against_measurements": {"summary": "The valence offsets were compared with published measurements on 103 pairs, whatever face was measured, and the conduction offsets on 40, many of them derived from measured gaps. They were 0.91 and 0.93 eV off (root mean square). Half of the valence offsets were within 0.38 eV, but 19 missed by over 1 eV, and the worst by 3.9 eV. Sorted afterwards, those with a face that is said to be made neutral by a partly filled plane, or with a warning of a field, did no better than predicting no change, and those with a gap of over 6 eV were about 1.2 eV off. The work and the dipole are unchecked. About a fifth of the library was added after this comparison: most of its magnets, ordered alloys and semimetals, every crystal of over 24 atoms, and those with Pr, Nd or a noble gas.", "properties": {"valence offset": {"bar": "missed, with a mean error in a change of 0.92 eV, against a bar of 0.35 and 1.76 for predicting no change", "least_change_taken_as_resolved": "0.95 eV"}, "conduction offset": {"bar": "missed, with a mean error in a change of 0.70 eV, against a bar of 0.35 and 1.42 for predicting no change", "least_change_taken_as_resolved": "0.95 eV"}}}, "known_limit": "Our DFT code often warns that a k-mesh, which is shifted off Γ, lacks the crystal's symmetry. For 107 bulk crystals with that warning, the HSE06 gaps were within 0.1 eV of VASP's. Its effect on the slabs is untested.", "warnings": ["Nothing tests how far the two crystals would react in time, or whether this interface could be grown. Other faces, endings or oxygen contents can give very different values."], "substrate": {"formula": "ZnS", "space_group": "F-43m", "lattice_lengths_A": [5.37, 5.37, 5.37], "face": "(110)", "cells_in_the_ending": 1, "outer_planes_before_relaxing": "ZnS, ZnS at 1.9 Å", "on_the_relaxed_bare_face": "each element's outermost atom lies at a depth of 0.0 Å for S and 0.6 Å for Zn", "hse06_gap_eV": 3.4, "r2scan_rvv10_gap_without_spin_orbit_coupling_eV": 2.7, "spin_orbit_coupling_included": true, "bare_ionisation_energy_eV": 6.79, "bare_electron_affinity_eV": 3.39}, "film": {"formula": "AgInTe2", "space_group": "I-42d", "lattice_lengths_A": [6.496, 6.496, 12.691], "face": "(110)", "cells_in_the_ending": 1, "outer_planes_before_relaxing": "AgInTe₂, AgInTe₂ at 2.3 Å", "on_the_relaxed_bare_face": "each element's outermost atom lies at a depth of 0.0 Å for Te, 1.1 Å for In and 1.1 Å for Ag", "note": "The lattice lengths are the unstrained crystal's, and the bare levels the strained film's.", "hse06_gap_eV": 0.8, "r2scan_rvv10_gap_without_spin_orbit_coupling_eV": 0.55, "spin_orbit_coupling_included": true, "bare_ionisation_energy_eV": 5.29, "bare_electron_affinity_eV": 4.49}, "fit": "2 cells of AgInTe₂(110) on 6 of ZnS(110), with [1-10] along [1-1-1], in 122.4 Å² and 200 atoms; the film is strained by +3.7% and +1.2% in the plane and −2.6% along its normal", "values": {"valence_offset_eV": 1.25, "conduction_offset_eV": -1.36, "work_of_separation_J_per_m2": 0.28, "shortest_distance_across_A": 2.62, "interface_dipole_eV": -0.25, "alignment": "straddling (type I), with the lower conduction edge in AgInTe₂ and the higher valence edge in AgInTe₂"}, "standard_errors": {}, "definitions": {"valence_offset_eV": "The film's valence edge less the substrate's.", "conduction_offset_eV": "The film's conduction edge less the substrate's.", "work_of_separation_J_per_m2": "The energy to part the interface into two relaxed slabs, with the film still strained.", "shortest_distance_across_A": "The shortest distance between an atom of the substrate and one of the film.", "interface_dipole_eV": "How far joining raises the film's levels against the substrate's, from where a common vacuum level puts them."}, "search": ["the learned potential PET-MAD, with D3's dispersion, relaxed 32 placings, and has a work of separation of 0.29 J/m² for this one", "ZnS ends, before relaxing and in one cell of its face, in ZnS, ZnS at 1.9 Å", "AgInTe₂ ends, before relaxing and in one cell of its face, in AgInTe₂, AgInTe₂ at 2.3 Å"], "other_endings": [], "bonding": "shortest distance across 2.62 Å (Ag–S, the film's atom first); contacts within 1.17 times their covalent radii and 0.7 Å of both atoms' shortest: Ag–S 1.6 per nm² at 2.62–2.73 Å, Te–Zn 3.3 per nm² at 2.62–2.86 Å, In–S 1.6 per nm² at 2.62–2.68 Å", "structure": {"cell_A": [[7.595, 5.37, 0.0], [-7.595, 10.741, 0.0], [0.0, 0.0, 53.76]], "symbols": "Zn S Zn S Zn S Zn S Zn S Zn S Zn S Zn S Zn S Zn S Zn S Zn S Zn S Zn S Zn S Zn S Zn S Zn S Zn S Zn S Zn S Zn S Zn S Zn S Zn S Zn S Zn S Zn S Zn S Zn S Zn S Zn S Zn S Zn S Zn S Zn S Zn S Zn S Zn S Zn S Zn S Zn S Zn S Zn S Zn S Zn S Zn S Zn S Zn S Zn S Zn S Zn S Zn S Zn S Zn S Zn S Zn S Zn S Zn S Zn S Te Ag In Te Te Ag In Te Te Ag In Te Te Ag In Te Te Ag In Te Te Ag In Te Te Ag In Te Te Ag In Te Te Ag In Te Te Ag In Te Te Ag In Te Te Ag In Te Te Ag In Te Te Ag In Te Te Ag In Te Te Ag In Te Te Ag In Te Te Ag In Te Te Ag In Te Te Ag In Te", "substrate_atoms": 120, "positions_from_the_learned_potential_A": [[-1.9, 8.44, 7.48], [-0.0, 9.49, 6.92], [3.8, 10.74, 8.86], [-1.9, 6.71, 8.96], [-1.9, 8.07, 10.87], [-3.8, 9.42, 10.82], [-0.0, 10.74, 12.74], [-1.9, 6.71, 12.74], [-1.9, 8.06, 14.64], [-0.0, 9.4, 14.64], [3.8, 10.74, 16.54], [-1.9, 6.71, 16.54], [-1.9, 8.06, 18.43], [-3.8, 9.4, 18.43], [3.76, 10.74, 20.35], [-1.91, 6.71, 20.32], [-1.85, 8.09, 22.18], [-3.78, 9.37, 22.25], [3.65, 10.94, 24.16], [-1.82, 6.61, 23.99], [-1.9, 13.81, 7.48], [-0.0, 14.86, 6.92], [-3.8, 10.74, 8.86], [-1.9, 12.08, 8.96], [-1.9, 13.44, 10.87], [3.8, 4.05, 10.82], [-0.0, 16.11, 12.74], [-1.9, 12.08, 12.74], [-1.9, 13.43, 14.64], [-0.0, 14.77, 14.64], [-3.8, 10.74, 16.54], [-1.9, 12.08, 16.54], [-1.9, 13.43, 18.43], [3.8, 4.03, 18.43], [-3.78, 10.72, 20.32], [-1.88, 12.08, 20.37], [-1.83, 13.45, 22.25], [3.85, 4.02, 22.2], [-3.8, 11.1, 23.71], [-1.8, 12.1, 24.23], [1.9, 3.07, 7.48], [3.8, 4.12, 6.92], [0.0, 16.11, 8.86], [-5.7, 12.08, 8.96], [1.9, 2.7, 10.87], [0.0, 4.05, 10.82], [3.8, 5.37, 12.74], [-5.7, 12.08, 12.74], [1.9, 2.69, 14.64], [3.8, 4.03, 14.64], [0.0, 0.0, 16.54], [1.9, 1.34, 16.54], [1.9, 2.69, 18.43], [0.0, 4.03, 18.43], [7.57, 5.37, 20.34], [-5.68, 12.04, 20.28], [1.96, 2.69, 22.13], [-0.01, 3.91, 22.09], [-0.12, 0.27, 24.1], [1.89, 1.44, 24.03], [1.9, 8.44, 7.48], [3.8, 9.49, 6.92], [0.0, 5.37, 8.86], [1.9, 6.71, 8.96], [1.9, 8.07, 10.87], [0.0, 9.42, 10.82], [3.8, 10.74, 12.74], [1.9, 6.71, 12.74], [1.9, 8.06, 14.64], [3.8, 9.4, 14.64], [-0.0, 5.37, 16.54], [1.9, 6.71, 16.54], [1.9, 8.06, 18.43], [-0.0, 9.4, 18.43], [-0.0, 5.39, 20.28], [1.91, 6.72, 20.35], [1.94, 8.03, 22.29], [0.04, 9.38, 22.21], [0.13, 5.57, 23.54], [1.95, 6.67, 24.19], [-5.7, 8.44, 7.48], [-3.8, 9.49, 6.92], [0.0, 10.74, 8.86], [1.9, 12.08, 8.96], [-5.7, 8.07, 10.87], [0.0, 14.79, 10.82], [-3.8, 10.74, 12.74], [1.9, 12.08, 12.74], [1.9, 13.43, 14.64], [-3.8, 9.4, 14.64], [-0.0, 10.74, 16.54], [1.9, 12.08, 16.54], [1.9, 13.43, 18.43], [0.0, 14.77, 18.43], [0.03, 10.75, 20.32], [1.9, 12.13, 20.36], [1.82, 13.41, 22.32], [-0.01, 14.85, 22.3], [0.08, 10.69, 24.11], [1.77, 12.23, 24.26], [-1.9, 3.07, 7.48], [-0.0, 4.12, 6.92], [3.8, 5.37, 8.86], [5.7, 6.71, 8.96], [-1.9, 2.7, 10.87], [3.8, 9.42, 10.82], [-0.0, 5.37, 12.74], [5.7, 6.71, 12.74], [5.7, 8.06, 14.64], [-0.0, 4.03, 14.64], [3.8, 5.37, 16.54], [5.7, 6.71, 16.54], [5.7, 8.06, 18.43], [3.8, 9.4, 18.43], [3.82, 5.38, 20.32], [5.69, 6.74, 20.33], [5.57, 8.02, 22.28], [3.74, 9.47, 22.31], [3.87, 5.4, 24.06], [5.57, 6.9, 24.24], [-0.13, 4.59, 46.38], [-1.51, 10.25, 45.68], [-5.05, 7.75, 45.69], [-3.95, 9.94, 46.84], [0.01, 8.54, 44.16], [2.89, 8.32, 44.41], [-1.1, 5.94, 44.14], [-3.92, 5.74, 44.13], [-3.87, 9.9, 41.97], [-4.84, 7.27, 41.94], [-1.03, 1.88, 41.95], [-0.04, 4.54, 41.91], [-3.84, 5.88, 39.73], [-1.04, 5.93, 39.7], [2.77, 8.6, 39.7], [-0.07, 8.56, 39.68], [-0.07, 4.53, 37.5], [-1.04, 1.9, 37.46], [-4.83, 7.25, 37.47], [-3.84, 9.91, 37.44], [-0.04, 8.57, 35.26], [2.76, 8.62, 35.23], [-1.03, 5.91, 35.23], [-3.87, 5.87, 35.2], [-3.87, 9.9, 33.02], [-4.84, 7.27, 32.99], [-1.03, 1.88, 33.0], [-0.04, 4.54, 32.96], [-3.84, 5.88, 30.78], [-1.04, 5.93, 30.76], [2.77, 8.6, 30.75], [-0.07, 8.56, 30.73], [-0.08, 4.69, 28.32], [-0.74, 1.89, 28.25], [-5.02, 7.15, 28.51], [-4.01, 9.86, 28.42], [0.02, 9.2, 26.37], [2.44, 7.93, 26.48], [-1.23, 6.74, 26.54], [-3.66, 5.31, 26.84], [-0.13, 12.64, 46.38], [-1.51, 2.19, 45.68], [2.54, 5.06, 45.69], [3.65, 7.25, 46.84], [0.01, 0.48, 44.16], [-4.7, 11.0, 44.41], [-1.1, 14.0, 44.14], [3.68, 3.05, 44.13], [3.73, 7.21, 41.97], [2.76, 4.59, 41.94], [-1.03, 9.94, 41.95], [-0.04, 12.6, 41.91], [3.76, 3.2, 39.73], [-1.04, 13.99, 39.7], [-4.83, 11.28, 39.7], [-0.07, 0.5, 39.68], [-0.07, 12.58, 37.5], [-1.04, 9.96, 37.46], [2.77, 4.57, 37.47], [3.75, 7.23, 37.44], [-0.04, 0.51, 35.26], [-4.83, 11.3, 35.23], [-1.03, 13.97, 35.23], [3.73, 3.19, 35.2], [3.73, 7.21, 33.02], [2.76, 4.59, 32.99], [-1.03, 9.94, 33.0], [-0.04, 12.6, 32.96], [3.76, 3.2, 30.78], [-1.04, 13.99, 30.76], [-4.83, 11.28, 30.75], [-0.07, 0.5, 30.73], [-0.23, 12.37, 28.68], [-1.34, 9.82, 28.7], [2.69, 4.73, 28.7], [3.96, 7.21, 28.6], [0.11, 15.83, 26.63], [-4.95, 11.77, 26.59], [-1.38, 13.55, 26.42], [3.57, 3.65, 26.27]], "relaxed_positions_A": [[-1.9, 8.44, 7.48], [-0.0, 9.49, 6.92], [3.8, 10.74, 8.86], [-1.9, 6.71, 8.96], [-1.9, 8.07, 10.87], [-3.8, 9.42, 10.82], [0.0, 10.74, 12.74], [-1.9, 6.71, 12.74], [-1.9, 8.06, 14.64], [0.0, 9.4, 14.64], [3.8, 10.74, 16.54], [-1.9, 6.71, 16.54], [-1.9, 8.06, 18.43], [-3.8, 9.4, 18.43], [3.76, 10.74, 20.36], [-1.91, 6.71, 20.33], [-1.85, 8.09, 22.2], [-3.78, 9.37, 22.26], [3.64, 10.93, 24.16], [-1.83, 6.6, 24.0], [-1.9, 13.81, 7.48], [-0.0, 14.86, 6.92], [-3.8, 10.74, 8.86], [-1.9, 12.08, 8.96], [-1.9, 13.44, 10.87], [3.8, 4.05, 10.82], [0.0, 16.11, 12.74], [-1.9, 12.08, 12.74], [-1.9, 13.43, 14.64], [0.0, 14.77, 14.64], [-3.8, 10.74, 16.54], [-1.9, 12.08, 16.54], [-1.9, 13.43, 18.43], [3.8, 4.03, 18.43], [-3.78, 10.72, 20.33], [-1.89, 12.08, 20.36], [-1.82, 13.45, 22.26], [3.86, 4.02, 22.2], [-3.8, 11.09, 23.72], [-1.8, 12.11, 24.25], [1.9, 3.07, 7.48], [3.8, 4.12, 6.92], [0.0, 16.11, 8.86], [-5.7, 12.08, 8.96], [1.9, 2.7, 10.87], [0.0, 4.05, 10.82], [3.8, 5.37, 12.74], [-5.7, 12.08, 12.74], [1.9, 2.69, 14.64], [3.8, 4.03, 14.64], [0.0, 0.0, 16.54], [1.9, 1.34, 16.54], [1.9, 2.69, 18.43], [0.0, 4.03, 18.43], [7.58, 5.37, 20.35], [-5.68, 12.05, 20.28], [1.97, 2.69, 22.13], [-0.0, 3.91, 22.09], [-0.12, 0.26, 24.09], [1.89, 1.43, 24.02], [1.9, 8.44, 7.48], [3.8, 9.49, 6.92], [0.0, 5.37, 8.86], [1.9, 6.71, 8.96], [1.9, 8.07, 10.87], [0.0, 9.42, 10.82], [3.8, 10.74, 12.74], [1.9, 6.71, 12.74], [1.9, 8.06, 14.64], [3.8, 9.4, 14.64], [0.0, 5.37, 16.54], [1.9, 6.71, 16.54], [1.9, 8.06, 18.43], [0.0, 9.4, 18.43], [-0.0, 5.39, 20.28], [1.91, 6.72, 20.35], [1.95, 8.04, 22.29], [0.04, 9.39, 22.21], [0.13, 5.57, 23.56], [1.96, 6.67, 24.19], [-5.7, 8.44, 7.48], [-3.8, 9.49, 6.92], [0.0, 10.74, 8.86], [1.9, 12.08, 8.96], [-5.7, 8.07, 10.87], [0.0, 14.79, 10.82], [-3.8, 10.74, 12.74], [1.9, 12.08, 12.74], [1.9, 13.43, 14.64], [-3.8, 9.4, 14.64], [0.0, 10.74, 16.54], [1.9, 12.08, 16.54], [1.9, 13.43, 18.43], [0.0, 14.77, 18.43], [0.03, 10.76, 20.32], [1.9, 12.13, 20.36], [1.82, 13.42, 22.33], [-0.01, 14.85, 22.29], [0.08, 10.7, 24.11], [1.78, 12.23, 24.27], [-1.9, 3.07, 7.48], [-0.0, 4.12, 6.92], [3.8, 5.37, 8.86], [5.7, 6.71, 8.96], [-1.9, 2.7, 10.87], [3.8, 9.42, 10.82], [0.0, 5.37, 12.74], [5.7, 6.71, 12.74], [5.7, 8.06, 14.64], [0.0, 4.03, 14.64], [3.8, 5.37, 16.54], [5.7, 6.71, 16.54], [5.7, 8.06, 18.43], [3.8, 9.4, 18.43], [3.82, 5.38, 20.32], [5.69, 6.74, 20.33], [5.58, 8.03, 22.28], [3.75, 9.47, 22.31], [3.89, 5.42, 24.04], [5.58, 6.91, 24.24], [-0.15, 4.6, 46.39], [-1.53, 10.26, 45.69], [-5.07, 7.76, 45.7], [-3.97, 9.94, 46.85], [-0.01, 8.55, 44.17], [2.87, 8.32, 44.41], [-1.12, 5.95, 44.14], [-3.94, 5.75, 44.14], [-3.89, 9.91, 41.98], [-4.86, 7.28, 41.94], [-1.05, 1.89, 41.95], [-0.06, 4.55, 41.92], [-3.86, 5.89, 39.74], [-1.06, 5.94, 39.71], [2.75, 8.6, 39.71], [-0.09, 8.57, 39.68], [-0.09, 4.54, 37.5], [-1.06, 1.91, 37.47], [-4.84, 7.26, 37.48], [-3.86, 9.92, 37.44], [-0.06, 8.58, 35.26], [2.74, 8.63, 35.24], [-1.05, 5.92, 35.23], [-3.89, 5.88, 35.21], [-3.89, 9.91, 33.03], [-4.86, 7.28, 32.99], [-1.05, 1.89, 33.0], [-0.06, 4.55, 32.97], [-3.86, 5.89, 30.79], [-1.06, 5.94, 30.76], [2.75, 8.6, 30.76], [-0.09, 8.57, 30.73], [-0.1, 4.67, 28.33], [-0.81, 1.86, 28.26], [-5.03, 7.15, 28.49], [-4.0, 9.87, 28.43], [0.02, 9.18, 26.37], [2.44, 7.91, 26.44], [-1.24, 6.72, 26.55], [-3.67, 5.28, 26.85], [-0.15, 12.65, 46.39], [-1.53, 2.2, 45.69], [2.52, 5.07, 45.7], [3.63, 7.26, 46.85], [-0.01, 0.49, 44.17], [-4.72, 11.01, 44.41], [-1.12, 14.01, 44.14], [3.66, 3.06, 44.14], [3.71, 7.22, 41.98], [2.74, 4.6, 41.94], [-1.05, 9.95, 41.95], [-0.06, 12.61, 41.92], [3.74, 3.21, 39.74], [-1.06, 14.0, 39.71], [-4.85, 11.29, 39.71], [-0.09, 0.51, 39.68], [-0.09, 12.59, 37.5], [-1.06, 9.97, 37.47], [2.75, 4.58, 37.48], [3.74, 7.23, 37.44], [-0.06, 0.52, 35.26], [-4.85, 11.31, 35.24], [-1.05, 13.97, 35.23], [3.71, 3.2, 35.21], [3.71, 7.22, 33.03], [2.74, 4.6, 32.99], [-1.05, 9.95, 33.0], [-0.06, 12.61, 32.97], [3.74, 3.21, 30.79], [-1.06, 14.0, 30.76], [-4.85, 11.29, 30.76], [-0.09, 0.51, 30.73], [-0.25, 12.38, 28.7], [-1.33, 9.85, 28.7], [2.67, 4.73, 28.69], [3.92, 7.22, 28.6], [0.13, 15.86, 26.65], [-4.9, 11.76, 26.6], [-1.39, 13.59, 26.44], [3.55, 3.65, 26.27]], "largest_force_eV_per_A": 0.021}, "run_times": ["structure search with the learned potential PET-MAD and D3 (200 atoms): 488 s on 16 vCPUs (AMD EPYC).", "r²SCAN+rVV10 potentials and edges of a bulk crystal in our DFT code, 2 runs (2 to 8 atoms): 4 to 6 s each on 16 vCPUs (AMD EPYC).", "HSE06 band edges of a bulk crystal in our DFT code, 2 runs (2 to 8 atoms): 9 to 16 s each on 16 vCPUs (AMD EPYC, Intel Xeon).", "r²SCAN+rVV10 relaxation of a slab in our DFT code, 3 runs (80 to 200 atoms): 46 to 444 s each on 16 vCPUs (AMD EPYC).", "r²SCAN+rVV10 single point of a slab in our DFT code, 3 runs (80 to 200 atoms): 55 to 215 s each on 16 vCPUs (AMD EPYC)."]}